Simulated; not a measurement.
{"material": "Immm Nb₃B₄(011) on Fm-3m MgSe(100)", "family": "metals on semiconductors and insulators", "design": {"substrate": "MgSe", "film": "Nb3B4", "fit": 1}, "method": "One abrupt interface between two stoichiometric slabs in vacuum, at 0 K, with the film strained to the substrate. Indices are on the axes of each space group's standard setting. Each crystal was relaxed beforehand in r²SCAN+rVV10 in VASP. The learned potential PET-MAD ranked its faces and endings, and with D3 chose the arrangement, and but for magnetic metals and some other magnets set the film's thinning and inner displacements and each slab's far face, which DFT holds as they are. r²SCAN+rVV10 in our DFT code (PAW, 480 eV, dipole correction) relaxed up to 6 Å on each side of the interface, and the same atoms of each slab alone, for up to three pairs of endings. The values are those of the pair with the highest work of separation less the cost of its two cuts, which is the potential's less what the bare slabs gain in DFT. Band edges are those of the unstrained bulk crystals in HSE06, plus any spin–orbit shift from r²SCAN in VASP, lined up by the atoms' potentials in each slab's middle, and followed to the interface along any field there.", "check_against_measurements": {"summary": "The barriers were compared with published measurements on 249 pairs, whatever face was measured and with a pair's two barriers related by its measured gap, and were 0.45 eV off for electrons and 0.53 for holes (root mean square), with the largest misses on wide gaps. Their differences between two substrates under one metal beat predicting none, though for electrons only narrowly without the gaps of over 5 eV, but those between two metals on one substrate didn't: they were 0.44 eV off against 0.38, though 70% of those measured at 0.2 eV or more had the right sign. The works were compared with those of 62 pairs, mostly from liquid drops on ceramics or glass and then raised by 28% (the median by which the solid metals' calculated surface energies exceed their liquids' measured surface tensions), and were 0.76 J/m² too high on average, most of all on nitrides, SiC and diamond, and their differences were worse than predicting none (1.04 against 0.54 J/m²). The dipole is unchecked. Where two metals' barriers were calculated to differ by 0.65 eV or more, the measured difference was typically a third of that, so a ranking of metals is the calculation's, and may not hold in real contacts. The 25 electron barriers that were calculated at 0.6 eV or less, with 1.5 eV or more for holes, were 0.5 eV too low on average. About a fifth of the library was added after this comparison: most of its magnets, ordered alloys and semimetals, every crystal of over 24 atoms, and those with Pr, Nd or a noble gas. Eleven electron barriers with those metals, seven of them Cr's, were then 0.77 eV off, or 0.43 without Cr on BN, which was 2.2 eV too low. Three more were stopped unfinished.", "properties": {"electron barrier": {"bar": "missed, with an error in a change of substrate of 0.63 eV, against a bar of 0.40 and 1.31 for predicting no change", "least_change_taken_as_resolved": "0.65 eV"}, "hole barrier": {"bar": "missed, with an error in a change of substrate of 0.80 eV, against a bar of 0.40 and 1.71 for predicting no change", "least_change_taken_as_resolved": "0.8 eV"}}, "failed": {"a barrier's change between two metals on one substrate": "an error of 0.44 eV, against a bar of 0.40 and 0.38 for predicting no change", "work of separation": "an error in a change of 1.04 J/m², against a bar of 0.45 and 0.54 for predicting no change"}}, "known_limit": "Against measurements of liquid metals on crystals with a gap, this method's works of separation did worse than predicting no change. They are those of ideal, clean faces, and can be many times the measured ones, above all on diamond, SiC and nitrides. Our DFT code often warns that a k-mesh, which is shifted off Γ, lacks the crystal's symmetry. For 107 bulk crystals with that warning, the HSE06 gaps were within 0.1 eV of VASP's. Its effect on the slabs is untested.", "warnings": ["Nothing tests how far the two crystals would react in time, or whether this interface could be grown. Other faces, endings or oxygen contents can give very different values."], "caution": "Some of these results are doubtful; see the notes after them.", "substrate": {"formula": "MgSe", "space_group": "Fm-3m", "lattice_lengths_A": [5.451, 5.451, 5.451], "face": "(100)", "cells_in_the_ending": 1, "outer_planes_before_relaxing": "MgSe, MgSe at 2.7 Å", "on_the_relaxed_bare_face": "each element's outermost atom lies at a depth of 0.0 Å for Se and 0.2 Å for Mg", "hse06_gap_eV": 2.54, "r2scan_rvv10_gap_without_spin_orbit_coupling_eV": 2.47, "spin_orbit_coupling_included": true, "bare_ionisation_energy_eV": 5.51, "bare_electron_affinity_eV": 2.97}, "film": {"formula": "Nb3B4", "space_group": "Immm", "lattice_lengths_A": [3.141, 3.298, 14.069], "face": "(011)", "cells_in_the_ending": 1, "outer_planes_before_relaxing": "Nb, Nb at 0.6 Å, Nb at 1.2 Å, B₂ at 1.9 Å", "on_the_relaxed_bare_face": "each element's outermost atom lies at a depth of 0.0 Å for Nb and 1.6 Å for B", "note": "The lattice lengths are the unstrained crystal's, and the bare levels the strained film's.", "bare_work_function_eV": 4.16}, "fit": "5 cells of Nb₃B₄(011) on 8 of MgSe(100), with [11-1] along [011], in 118.9 Å² and 252 atoms; the film is strained by +4.6% and +0.1% in the plane and −1.1% along its normal", "values": {"electron_barrier_eV": -0.16, "hole_barrier_eV": 2.7, "work_of_separation_J_per_m2": 1.65, "shortest_distance_across_A": 2.63, "interface_dipole_eV": 1.35}, "standard_errors": {"electron_barrier_eV": 0.2, "hole_barrier_eV": 0.2, "interface_dipole_eV": 0.2}, "definitions": {"electron_barrier_eV": "The substrate's conduction edge less the Fermi level.", "hole_barrier_eV": "The Fermi level less the substrate's valence edge.", "work_of_separation_J_per_m2": "The energy to part the interface into two relaxed slabs, with the film still strained.", "shortest_distance_across_A": "The shortest distance between an atom of the substrate and one of the film.", "interface_dipole_eV": "How far joining raises the film's levels against the substrate's, from where a common vacuum level puts them.", "standard_errors": "Rough allowances for tied endings, a field in a slab, charge in r²SCAN's bands or a semimetal's gap on the k-mesh. They aren't statistical, and leave out the method's own error."}, "search": ["the learned potential PET-MAD, with D3's dispersion, relaxed 30 placings of 3 pairs of endings, and has a work of separation of 2.12 J/m² for this one", "MgSe ends, before relaxing and in one cell of its face, in MgSe, MgSe at 2.7 Å", "Nb₃B₄ ends, before relaxing and in one cell of its face, in Nb, Nb at 0.6 Å, Nb at 1.2 Å, B₂ at 1.9 Å"], "other_endings": ["in the same DFT with Nb₃B₄ ending in B₂, Nb at 0.8 Å, Nb at 1.4 Å, Nb at 2.0 Å, which ranks 0.52 J/m² behind: electron barrier 0.23 eV, hole barrier 2.30 eV, dipole +1.20 eV and work of separation 1.21 J/m², with a bare work function of 4.40 eV for Nb₃B₄ and B–Se nearest across (its joined cell's furthest atom, of Se, moved 1.26 Å; less sure, for a rearranged joined cell)", "in the same DFT with Nb₃B₄ ending in B₂, B₂ at 0.7 Å, Nb at 1.4 Å, Nb at 2.0 Å, which ranks 0.90 J/m² behind: electron barrier 0.79 eV, hole barrier 1.75 eV, dipole +1.60 eV and work of separation 0.75 J/m², with a bare work function of 5.36 eV for Nb₃B₄ and B–Se nearest across (its joined cell's furthest atom, of Se, moved 1.26 Å; less sure, for a rearranged joined cell)"], "bonding": "shortest distance across 2.63 Å (Nb–Se, the film's atom first); contacts within 1.17 times their covalent radii and 0.7 Å of both atoms' shortest: Nb–Se 16.8 per nm² at 2.63–3.16 Å, Nb–Mg 16.8 per nm² at 2.80–3.52 Å", "structure": {"cell_A": [[-7.709, 0.0, 0.0], [-3.854, -15.418, 0.0], [0.0, 0.0, 44.8]], "symbols": "Mg Se Mg Se Mg Se Mg Se Mg Se Mg Se Mg Se Mg Se Mg Se Mg Se Mg Se Mg Se Mg Se Mg Se Mg Se Mg Se Mg Se Mg Se Mg Se Mg Se Mg Se Mg Se Mg Se Mg Se Mg Se Mg Se Mg Se Mg Se Mg Se Mg Se Mg Se Mg Se Mg Se Mg Se Mg Se Mg Se Mg Se Mg Se Mg Se Mg Se Mg Se Mg Se Mg Se Mg Se Mg Se Mg Se Mg Se Mg Se Mg Se Mg Se Mg Se Mg Se Mg Se Mg Se Mg Se Mg Se B B B B Nb Nb Nb B B B B Nb Nb Nb B B B B Nb Nb Nb B B B B Nb Nb Nb B B B B Nb Nb Nb B B B B Nb Nb Nb B B B B Nb Nb Nb B B B B Nb Nb Nb B B B B Nb Nb Nb B B B B Nb Nb Nb B B B B Nb Nb Nb B B B B Nb Nb Nb B B B B Nb Nb Nb B B B B Nb Nb Nb B B B B Nb Nb Nb B B B B Nb Nb Nb B B B B Nb Nb Nb B B B B Nb Nb Nb B B B B Nb Nb Nb B B B B Nb Nb Nb", "substrate_atoms": 112, "positions_from_the_learned_potential_A": [[-7.7, -7.71, 7.47], [-5.78, -9.64, 7.25], [-5.78, -9.64, 9.99], [-7.71, -7.71, 10.1], [-7.71, -7.71, 12.79], [-5.78, -9.64, 12.79], [-5.78, -9.64, 15.51], [-7.71, -7.71, 15.51], [-7.71, -7.71, 18.24], [-5.78, -9.64, 18.24], [-5.82, -9.61, 20.88], [-7.78, -7.7, 21.13], [-7.95, -11.45, 23.78], [-5.8, -9.61, 23.57], [-7.7, -3.86, 7.47], [-5.78, -5.79, 7.25], [-5.78, -5.78, 9.99], [-7.71, -3.86, 10.1], [-7.71, -3.85, 12.79], [-5.78, -5.78, 12.79], [-5.78, -5.78, 15.51], [-7.71, -3.85, 15.51], [-7.71, -3.85, 18.24], [-5.78, -5.78, 18.24], [-5.85, -5.86, 20.91], [-7.64, -3.85, 21.27], [-7.91, -7.79, 24.11], [-5.85, -6.1, 23.8], [-7.7, -0.0, 7.47], [-5.78, -1.93, 7.25], [-5.78, -1.93, 9.99], [-0.0, -0.0, 10.1], [-7.71, -0.0, 12.79], [-5.78, -1.93, 12.79], [-5.78, -1.93, 15.51], [-7.71, -0.0, 15.51], [-7.71, -0.0, 18.24], [-5.78, -1.93, 18.24], [-5.82, -1.95, 20.8], [-11.51, -15.41, 21.21], [-7.34, -4.02, 24.14], [-6.17, -1.56, 24.7], [-3.85, -7.71, 7.47], [-9.63, -9.64, 7.25], [-9.64, -9.64, 9.99], [-3.86, -7.71, 10.1], [-3.85, -7.71, 12.79], [-9.64, -9.64, 12.79], [-9.64, -9.64, 15.51], [-3.85, -7.71, 15.51], [-3.85, -7.71, 18.24], [-9.64, -9.64, 18.24], [-9.65, -9.63, 20.88], [-3.85, -7.66, 20.96], [-3.77, -11.53, 23.68], [-9.71, -9.66, 23.73], [-3.85, -3.86, 7.47], [-1.92, -5.79, 7.25], [-1.93, -5.78, 9.99], [-3.86, -3.86, 10.1], [-3.85, -3.85, 12.79], [-1.93, -5.78, 12.79], [-1.93, -5.78, 15.51], [-3.85, -3.85, 15.51], [-3.85, -3.85, 18.24], [-1.93, -5.78, 18.24], [-1.86, -5.79, 20.86], [-3.83, -3.83, 20.97], [-3.67, -7.75, 23.52], [-2.09, -5.67, 24.07], [-3.85, -0.0, 7.47], [-1.92, -1.93, 7.25], [-1.93, -1.93, 9.99], [-3.86, -0.0, 10.1], [-3.85, -0.0, 12.79], [-1.93, -1.93, 12.79], [-1.93, -1.93, 15.51], [-3.85, -0.0, 15.51], [-3.85, -0.0, 18.24], [-1.93, -1.93, 18.24], [-1.82, -1.95, 20.9], [-3.86, -0.05, 21.05], [-3.73, -3.61, 23.44], [-1.61, -2.16, 24.08], [-7.7, -11.57, 7.47], [-5.78, -13.5, 7.25], [-5.78, -13.49, 9.99], [-7.71, -11.57, 10.1], [-7.71, -11.56, 12.79], [-5.78, -13.49, 12.79], [-5.78, -13.49, 15.51], [-7.71, -11.56, 15.51], [-7.71, -11.56, 18.24], [-5.78, -13.49, 18.24], [-5.81, -13.41, 20.88], [-7.78, -11.59, 21.06], [-4.14, -0.14, 23.56], [-5.84, -13.21, 23.6], [-3.85, -11.57, 7.47], [-9.63, -13.5, 7.25], [-9.64, -13.49, 9.99], [-3.86, -11.57, 10.1], [-3.85, -11.56, 12.79], [-9.64, -13.49, 12.79], [-9.64, -13.49, 15.51], [-3.85, -11.56, 15.51], [-3.85, -11.56, 18.24], [-9.64, -13.49, 18.24], [-9.65, -13.46, 20.78], [-3.83, -11.6, 21.02], [-4.07, -15.12, 23.84], [-9.49, -13.53, 24.56], [-2.48, -3.81, 37.55], [-2.93, -2.09, 37.51], [-4.61, -1.7, 37.13], [-5.81, -3.08, 36.83], [-0.9, -2.54, 36.44], [-3.78, -3.53, 35.68], [-5.96, -1.43, 35.24], [-1.55, -4.01, 34.63], [-2.1, -2.27, 34.41], [-3.91, -1.87, 33.97], [-5.23, -3.21, 33.75], [-7.78, -2.7, 33.21], [-3.01, -3.69, 32.6], [-5.17, -1.59, 32.01], [-7.76, -1.09, 31.44], [-1.36, -2.43, 31.22], [-3.12, -2.04, 30.81], [-4.43, -3.38, 30.59], [-7.03, -2.87, 30.01], [-2.24, -3.86, 29.42], [-4.43, -1.76, 28.82], [-6.98, -1.25, 28.23], [-8.3, -2.61, 28.02], [-2.37, -2.21, 27.65], [-3.7, -3.55, 27.43], [-6.24, -3.07, 26.87], [-0.78, -0.94, 26.38], [-3.68, -1.92, 25.75], [-3.25, -6.89, 37.55], [-3.71, -5.17, 37.51], [-5.38, -4.79, 37.13], [-6.58, -6.16, 36.83], [-1.67, -5.62, 36.44], [-4.55, -6.61, 35.68], [-6.73, -4.52, 35.24], [-2.32, -7.1, 34.63], [-2.87, -5.36, 34.41], [-4.68, -4.95, 33.97], [-6.0, -6.3, 33.75], [-8.55, -5.78, 33.21], [-3.78, -6.78, 32.6], [-5.94, -4.68, 32.01], [-8.53, -4.18, 31.44], [-2.13, -5.51, 31.22], [-3.89, -5.12, 30.81], [-5.2, -6.47, 30.6], [-7.8, -5.95, 30.02], [-3.01, -6.94, 29.42], [-5.19, -4.86, 28.82], [-7.76, -4.34, 28.22], [-9.06, -5.68, 28.01], [-3.13, -5.29, 27.66], [-4.46, -6.64, 27.43], [-7.0, -6.1, 26.82], [-1.59, -4.0, 26.32], [-4.4, -5.04, 25.76], [-4.02, -9.98, 37.55], [-4.48, -8.26, 37.51], [-6.15, -7.87, 37.13], [-7.35, -9.25, 36.83], [-2.45, -8.71, 36.44], [-5.33, -9.7, 35.68], [-7.5, -7.6, 35.24], [-3.09, -10.18, 34.63], [-3.65, -8.44, 34.41], [-5.45, -8.04, 33.97], [-6.77, -9.38, 33.75], [-9.33, -8.87, 33.21], [-4.55, -9.86, 32.6], [-6.72, -7.76, 32.01], [-9.3, -7.26, 31.44], [-2.9, -8.6, 31.22], [-4.66, -8.2, 30.81], [-5.97, -9.55, 30.6], [-8.57, -9.03, 30.02], [-3.78, -10.02, 29.43], [-5.97, -7.93, 28.81], [-8.51, -7.41, 28.23], [-9.83, -8.76, 28.02], [-3.92, -8.37, 27.61], [-5.18, -9.73, 27.42], [-7.78, -9.23, 26.91], [-2.33, -7.08, 26.39], [-5.33, -8.1, 25.74], [-4.79, -13.06, 37.55], [-5.25, -11.34, 37.51], [-6.92, -10.96, 37.13], [-8.12, -12.33, 36.83], [-3.22, -11.79, 36.44], [-6.1, -12.78, 35.68], [-8.27, -10.68, 35.24], [-3.86, -13.26, 34.63], [-4.42, -11.52, 34.41], [-6.22, -11.12, 33.97], [-7.55, -12.46, 33.75], [-10.1, -11.95, 33.21], [-5.32, -12.94, 32.6], [-7.49, -10.84, 32.01], [-10.07, -10.34, 31.44], [-3.67, -11.68, 31.22], [-5.43, -11.29, 30.81], [-6.74, -12.63, 30.6], [-9.34, -12.11, 30.01], [-4.55, -13.11, 29.42], [-6.72, -11.01, 28.81], [-9.29, -10.5, 28.22], [-10.59, -11.83, 28.0], [-4.65, -11.44, 27.64], [-5.97, -12.8, 27.44], [-8.52, -12.28, 26.85], [-3.04, -10.13, 26.33], [-5.87, -11.19, 25.7], [-1.71, -0.73, 37.55], [-6.02, -14.42, 37.51], [-7.69, -14.04, 37.13], [-8.89, -15.41, 36.83], [-3.99, -14.87, 36.44], [-3.01, -0.45, 35.68], [-9.04, -13.77, 35.24], [-0.78, -0.93, 34.63], [-5.19, -14.61, 34.41], [-6.99, -14.2, 33.97], [-4.46, -0.13, 33.75], [-10.87, -15.03, 33.21], [-2.24, -0.61, 32.6], [-8.26, -13.93, 32.01], [-10.85, -13.43, 31.44], [-4.44, -14.76, 31.22], [-6.2, -14.37, 30.81], [-3.66, -0.3, 30.6], [-10.11, -15.2, 30.01], [-1.47, -0.78, 29.42], [-7.51, -14.08, 28.82], [-10.06, -13.57, 28.23], [-11.38, -14.93, 28.03], [-5.44, -14.54, 27.65], [-2.91, -0.47, 27.44], [-9.36, -15.35, 26.83], [-3.84, -13.26, 26.36], [-6.76, -14.26, 25.79]], "relaxed_positions_A": [[-7.7, -7.71, 7.47], [-5.78, -9.64, 7.25], [-5.78, -9.64, 9.99], [-7.71, -7.71, 10.1], [-7.71, -7.71, 12.79], [-5.78, -9.64, 12.79], [-5.78, -9.64, 15.51], [-7.71, -7.71, 15.51], [-7.71, -7.71, 18.24], [-5.78, -9.64, 18.24], [-5.82, -9.62, 20.96], [-7.75, -7.7, 20.96], [-7.97, -11.49, 23.84], [-5.8, -9.62, 23.57], [-7.7, -3.86, 7.47], [-5.78, -5.79, 7.25], [-5.78, -5.78, 9.99], [-7.71, -3.86, 10.1], [-7.71, -3.85, 12.79], [-5.78, -5.78, 12.79], [-5.78, -5.78, 15.51], [-7.71, -3.85, 15.51], [-7.71, -3.85, 18.24], [-5.78, -5.78, 18.24], [-5.82, -5.86, 21.02], [-7.66, -3.85, 21.09], [-7.9, -7.86, 24.25], [-5.86, -6.05, 23.77], [-7.7, -0.0, 7.47], [-5.78, -1.93, 7.25], [-5.78, -1.93, 9.99], [-0.0, -0.0, 10.1], [-7.71, 0.0, 12.79], [-5.78, -1.93, 12.79], [-5.78, -1.93, 15.51], [-7.71, 0.0, 15.51], [-7.71, 0.0, 18.24], [-5.78, -1.93, 18.24], [-5.83, -1.94, 20.85], [-11.49, -15.38, 21.11], [-7.43, -3.98, 24.21], [-6.12, -1.67, 24.65], [-3.85, -7.71, 7.47], [-9.63, -9.64, 7.25], [-9.64, -9.64, 9.99], [-3.86, -7.71, 10.1], [-3.85, -7.71, 12.79], [-9.64, -9.64, 12.79], [-9.64, -9.64, 15.51], [-3.85, -7.71, 15.51], [-3.85, -7.71, 18.24], [-9.64, -9.64, 18.24], [-9.64, -9.63, 20.92], [-3.84, -7.66, 20.93], [-3.79, -11.53, 23.71], [-9.69, -9.68, 23.57], [-3.85, -3.86, 7.47], [-1.92, -5.79, 7.25], [-1.93, -5.78, 9.99], [-3.86, -3.86, 10.1], [-3.85, -3.85, 12.79], [-1.93, -5.78, 12.79], [-1.93, -5.78, 15.51], [-3.85, -3.85, 15.51], [-3.85, -3.85, 18.24], [-1.93, -5.78, 18.24], [-1.87, -5.78, 20.98], [-3.84, -3.83, 20.96], [-3.65, -7.73, 23.57], [-1.99, -5.69, 24.11], [-3.85, -0.0, 7.47], [-1.92, -1.93, 7.25], [-1.93, -1.93, 9.99], [-3.86, -0.0, 10.1], [-3.85, 0.0, 12.79], [-1.93, -1.93, 12.79], [-1.93, -1.93, 15.51], [-3.85, 0.0, 15.51], [-3.85, 0.0, 18.24], [-1.93, -1.93, 18.24], [-1.82, -1.91, 21.09], [-3.9, -0.04, 21.0], [-3.75, -3.69, 23.49], [-1.7, -1.97, 23.85], [-7.7, -11.57, 7.47], [-5.78, -13.5, 7.25], [-5.78, -13.49, 9.99], [-7.71, -11.57, 10.1], [-7.71, -11.56, 12.79], [-5.78, -13.49, 12.79], [-5.78, -13.49, 15.51], [-7.71, -11.56, 15.51], [-7.71, -11.56, 18.24], [-5.78, -13.49, 18.24], [-5.81, -13.43, 20.93], [-7.75, -11.58, 20.93], [-4.04, -0.16, 23.57], [-5.9, -13.28, 23.56], [-3.85, -11.57, 7.47], [-9.63, -13.5, 7.25], [-9.64, -13.49, 9.99], [-3.86, -11.57, 10.1], [-3.85, -11.56, 12.79], [-9.64, -13.49, 12.79], [-9.64, -13.49, 15.51], [-3.85, -11.56, 15.51], [-3.85, -11.56, 18.24], [-9.64, -13.49, 18.24], [-9.63, -13.44, 20.87], [-3.85, -11.6, 20.96], [-4.03, -15.12, 23.87], [-9.55, -13.53, 24.46], [-2.49, -3.84, 37.59], [-2.95, -2.12, 37.56], [-4.62, -1.74, 37.18], [-5.82, -3.11, 36.88], [-0.91, -2.57, 36.49], [-3.79, -3.56, 35.73], [-5.97, -1.47, 35.28], [-1.56, -4.04, 34.68], [-2.11, -2.3, 34.46], [-3.92, -1.9, 34.02], [-5.24, -3.24, 33.8], [-7.79, -2.73, 33.25], [-3.02, -3.72, 32.65], [-5.18, -1.62, 32.06], [-7.77, -1.12, 31.49], [-1.37, -2.46, 31.27], [-3.14, -2.06, 30.86], [-4.46, -3.42, 30.65], [-7.03, -2.89, 30.06], [-2.27, -3.88, 29.49], [-4.46, -1.79, 28.86], [-6.99, -1.27, 28.27], [-8.33, -2.64, 28.08], [-2.4, -2.24, 27.69], [-3.75, -3.58, 27.46], [-6.28, -3.11, 26.91], [-0.81, -0.98, 26.42], [-3.66, -1.97, 25.78], [-3.26, -6.92, 37.59], [-3.72, -5.2, 37.56], [-5.39, -4.82, 37.18], [-6.59, -6.19, 36.88], [-1.68, -5.65, 36.49], [-4.57, -6.65, 35.73], [-6.74, -4.55, 35.28], [-2.33, -7.13, 34.68], [-2.88, -5.39, 34.46], [-4.69, -4.98, 34.02], [-6.01, -6.33, 33.8], [-8.57, -5.81, 33.25], [-3.79, -6.81, 32.65], [-5.95, -4.71, 32.06], [-8.54, -4.21, 31.49], [-2.14, -5.54, 31.27], [-3.91, -5.15, 30.87], [-5.22, -6.51, 30.66], [-7.8, -5.98, 30.08], [-3.04, -6.97, 29.49], [-5.22, -4.88, 28.88], [-7.78, -4.36, 28.3], [-9.1, -5.71, 28.1], [-3.16, -5.32, 27.74], [-4.48, -6.68, 27.49], [-7.03, -6.16, 26.94], [-1.61, -4.08, 26.47], [-4.4, -5.12, 25.8], [-4.03, -10.01, 37.59], [-4.49, -8.29, 37.56], [-6.16, -7.9, 37.18], [-7.36, -9.28, 36.88], [-2.46, -8.74, 36.49], [-5.34, -9.73, 35.73], [-7.51, -7.63, 35.28], [-3.1, -10.21, 34.68], [-3.66, -8.47, 34.46], [-5.46, -8.07, 34.02], [-6.79, -9.41, 33.8], [-9.34, -8.9, 33.25], [-4.56, -9.89, 32.65], [-6.73, -7.79, 32.06], [-9.31, -7.29, 31.49], [-2.91, -8.63, 31.27], [-4.68, -8.23, 30.86], [-5.99, -9.59, 30.66], [-8.57, -9.06, 30.08], [-3.81, -10.06, 29.49], [-6.0, -7.96, 28.88], [-8.54, -7.44, 28.31], [-9.87, -8.79, 28.11], [-3.94, -8.4, 27.69], [-5.22, -9.75, 27.51], [-7.81, -9.26, 26.99], [-2.35, -7.12, 26.47], [-5.3, -8.17, 25.8], [-4.8, -13.09, 37.59], [-5.26, -11.37, 37.56], [-6.93, -10.99, 37.18], [-8.13, -12.36, 36.88], [-3.23, -11.82, 36.49], [-6.11, -12.81, 35.73], [-8.28, -10.72, 35.28], [-3.87, -13.29, 34.68], [-4.43, -11.55, 34.46], [-6.23, -11.15, 34.02], [-7.56, -12.49, 33.8], [-10.11, -11.98, 33.25], [-5.33, -12.97, 32.65], [-7.5, -10.88, 32.06], [-10.09, -10.37, 31.49], [-3.68, -11.71, 31.27], [-5.44, -11.32, 30.86], [-6.77, -12.67, 30.65], [-9.33, -12.14, 30.06], [-4.57, -13.14, 29.47], [-6.74, -11.04, 28.88], [-9.32, -10.52, 28.29], [-10.62, -11.87, 28.07], [-4.67, -11.47, 27.69], [-6.01, -12.83, 27.48], [-8.55, -12.3, 26.9], [-3.06, -10.14, 26.44], [-5.9, -11.17, 25.77], [-1.72, -0.76, 37.59], [-6.03, -14.45, 37.56], [-7.7, -14.07, 37.18], [-8.9, -15.44, 36.88], [-4.0, -14.9, 36.49], [-3.02, -0.48, 35.73], [-9.05, -13.8, 35.28], [-0.79, -0.96, 34.68], [-5.2, -14.64, 34.46], [-7.0, -14.23, 34.02], [-4.47, -0.16, 33.8], [-10.88, -15.06, 33.25], [-2.25, -0.64, 32.65], [-8.27, -13.96, 32.06], [-10.86, -13.46, 31.49], [-4.45, -14.79, 31.27], [-6.22, -14.4, 30.85], [-3.69, -0.34, 30.65], [-10.12, -15.23, 30.06], [-1.5, -0.8, 29.47], [-7.54, -14.13, 28.88], [-10.08, -13.6, 28.28], [-11.4, -14.97, 28.07], [-5.45, -14.56, 27.67], [-2.96, -0.5, 27.47], [-9.34, -15.37, 26.87], [-3.84, -13.26, 26.44], [-6.79, -14.25, 25.82]], "largest_force_eV_per_A": 0.073}, "notes_on_the_results": {"warnings": ["The Fermi level has reached r²SCAN's own conduction band, whose carriers hold it back, so the barriers are less sure. The edges are read just behind the relaxed atoms.", "A negative barrier's size isn't reliable, since the edges were corrected after the charge had settled, and the k-mesh misses the band's extremum. It means that there is little or no barrier, and that the other is about the gap."]}, "run_times": ["structure search with the learned potential PET-MAD and D3 (252 atoms): 346 s on 16 vCPUs (Intel Xeon).", "r²SCAN+rVV10 potentials and edges of a bulk crystal in our DFT code (2 atoms): 5 s on 16 vCPUs (AMD EPYC).", "HSE06 band edges of a bulk crystal in our DFT code (2 atoms): 6 s on 16 vCPUs (AMD EPYC).", "r²SCAN+rVV10 relaxation of a slab in our DFT code, 7 runs (112 to 252 atoms): 182 to 3,962 s each on 16 vCPUs (Intel Xeon).", "r²SCAN+rVV10 single point of a slab in our DFT code, 7 runs (112 to 252 atoms): 70 to 1,241 s each on 16 vCPUs (Intel Xeon)."]}